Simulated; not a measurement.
{"formula": "V3As2", "space_group": "C2/m", "property": "magnetic ground state among collinear orders", "method": {"name": "r²SCAN", "program": "dft", "known_error": "On metals of V to Ni other than oxides and halides in our tests, it told rightly whether a magnet has a net moment or is an antiferromagnet in 82 of 96, made strong magnets' net moments 14% too large on average, and gave moments to 13 of 22 that have no magnetic order. Its competing phases and elements may have used any of our builds. Put on one zero, their energies agreed within 0.13 meV per atom in nine of ten, but about one magnetic run in fifty ended in another state."}, "notes": ["The moments are spins alone, and a site's is that within a sphere whose radius is about 0.4 of its atom's shortest bond.", "A label such as V1 counts that element's sites, in the structure's order.", "Plain r²SCAN's moments in the antiferromagnetic metals that we tested were about right where the measured ones are large, but 1 to 2 μB too high where those are about 2 μB or less. Plain r²SCAN also gives moments, small or large, to many metals that have no magnetic order.", "r²SCAN's large moments on V made several metals' volumes over 5% too large in our tests."], "caution": "Some of these results are doubtful; see the notes after them.", "structure": {"cell": {"a": 13.179, "b": 3.351, "c": 9.252, "beta": 131.83}, "sites": [["V", "2a", 0, 0, 0], ["V", "2d", 0, 0.5, 0.5], ["V", "4i", 0.1107, 0, 0.4165], ["V", "4i", 0.1987, 0, 0.8223], ["As", "4i", 0.2429, 0, 0.315], ["As", "4i", 0.4407, 0, 0.1575]], "relaxed_in": "r²SCAN", "starting_structure": "a guess, made by putting other elements into another crystal's structure, and relaxing or resizing it with learned potentials"}, "values": {"magnetic_order": "antiferromagnetic", "kind_of_order_is_decided_in_this_method": true, "net_moment_μB_per_formula_unit": 0.0, "site_moments_μB": {"V1": [1.88, -1.88], "V2": [1.17, -1.17], "V3": [1.29, -1.29], "V4": [1.55, -1.55], "As2": [0.06, -0.06]}, "list_of_orders": [{"order": "the ground state's order (spins opposed in all of the V2–V3 pairs at 2.65 Å, none of the V1–V3 pairs at 3.07 Å, none of the V3–V4 pairs at 3.08 Å, all of the V4–V4 pairs at 3.11 Å and none of the V1–V4 pairs at 3.93 Å)", "energy_meV_per_magnetic_atom": -29}, {"order": "spins opposed in all of the V1–V3 pairs at 3.07 Å, half of the V3–V4 pairs at 3.08 Å, half of the V4–V4 pairs at 3.11 Å and none of the V1–V4 pairs at 3.93 Å (1.0 to 1.9 μB on only 5/6 of the V)", "energy_meV_per_magnetic_atom": -10.6}, {"order": "spins opposed in none of the V1–V3 pairs at 3.07 Å, half of the V3–V4 pairs at 3.08 Å, half of the V4–V4 pairs at 3.11 Å and all of the V1–V4 pairs at 3.93 Å (0.9 to 1.8 μB on only 5/6 of the V)", "energy_meV_per_magnetic_atom": -0.7}, {"order": "spins opposed in all of the V2–V3 pairs at 2.65 Å, none of the V1–V3 pairs at 3.07 Å, none of the V3–V4 pairs at 3.08 Å, none of the V4–V4 pairs at 3.11 Å and none of the V1–V4 pairs at 3.93 Å", "energy_meV_per_magnetic_atom": 0}]}, "ground_state": {"method": "r²SCAN", "program": "dft", "energy_above_hull_meV_per_atom": 2}, "notes_on_the_results": {"notes": ["By their coarse meshes of k-points, the list's energies can be several meV off.", "Spins are opposed in all of the V2–V3 pairs at 2.65 Å and in all of the V2–V4 pairs at 2.85 Å. The spins form alternating (010) layers, 1.7 Å apart.", "This is the lowest state found from 37 collinear starts. The list's distances and energies, per V, are from rougher runs with fewer k-points, on the structure relaxed from parallel spins. With the two compared states relaxed and with the full k-points, this state lies 35 meV per V below the state that parallel spins led to. Some spins of a parallel start turned over by themselves, so there is no relaxed parallel state to compare with. The list leaves out further states, from +8.1 up."]}}